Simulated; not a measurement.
{"formula": "Sr4RhBr3", "space_group": "P2/c", "property": "Bader charges", "method": {"name": "r²SCAN+rVV10, with Bader's analysis of the density", "program": "our DFT code", "known_error": "In our tests on over 100 crystals, our DFT code's and VASP's mean charges of an element differed by 0.01 e in the median, and by about 0.3 e at most, in perchlorates, where our DFT code's match a calculation with all the electrons."}, "notes": ["Sites are numbered by element in the order of the structure's list, and are given only where an element's atoms differ by 0.05 e or more.", "A Bader charge is not an oxidation state: in a salt it's usually smaller, and in an alloy it also counts how the atoms share the space.", "Our own script averages the atoms' charges, and gives any maximum of the density on a bond between two like atoms of a non-metal or metalloid to those atoms.", "Electrons between the atoms, as in an electride, count as an atom's unless the density has a maximum there."], "values": {"mean_charges_e": {"Sr": 1.34, "Rh": -2.55, "Br": -0.93}, "charges_of_unlike_sites_e": {"Sr1": 1.28, "Sr2": 1.39}, "mean_basin_volumes_Å3": {"Sr": 22.3, "Rh": 48.9, "Br": 42.1}}, "structure": {"cell": {"a": 7.943, "b": 9.281, "c": 7.577, "beta": 108.62}, "sites": [["Sr", "4g", 0.2164, 0.1008, 0.4924], ["Sr", "4g", 0.2232, 0.3383, 0.9628], ["Rh", "2e", 0, 0.8818, 0.25], ["Br", "2e", 0, 0.3967, 0.25], ["Br", "2f", 0.5, 0.1472, 0.25], ["Br", "2f", 0.5, 0.5787, 0.25]], "relaxed_in": "r²SCAN+rVV10", "starting_structure": "a guess, made by putting other elements into a known structure and scaling its cell"}, "ground_state": {"method": "r²SCAN+rVV10", "program": "our DFT code", "energy_above_hull_meV_per_atom": 50, "magnetic_order": "none"}, "run_times": {"this_property": ["Our DFT code, r²SCAN+rVV10 single point with Bader charges (16 atoms, 180 k-points): 43 s on 16 vCPUs (Intel Xeon)."]}}